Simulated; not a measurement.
{"series": "Adsorption of oxidants on β-Si₃N₄(0001) with 6.0 OH and 6.0 NH per nm²", "what_changes": "the oxidant", "about": "These values are gathered from the members' own records, and the series may have further members that aren't given here. A pair of members is compared in the methods that have both. The methods disagree on it if two put it in opposite orders, each by more than any stated margin, and it's otherwise too close to tell if one is within that margin. Signs are counted likewise. A percentage is null where the mean size is within the margin. Agreement between methods doesn't show that they're right.", "quantities": [{"quantity": "adsorption energy, in eV", "methods_and_checks": ["Plane-wave PAW DFT, with one adsorbate in a periodic slab's cell. A learned potential proposed the poses, r²SCAN+rVV10 relaxed the best, and the other functionals took its lowest structure, which they relaxed again on metals and left as it was elsewhere, so another form may be lower in them. Each value is for the lowest structure found in which the adsorbate stays whole, counted from the clean slab and the free adsorbate, and is negative for binding. A member that reacted in every start, or in effect in its lowest structure, is missing. Reactions weren't searched for and no barrier was calculated, so a member with no remark on a lower product may be only metastable too. Members can also differ in their cell, as each one's coverage shows, and unlike surfaces in their slab's thickness and in how fully they're ended."], "members": [{"member": "H2O", "note": "0.7 per nm²; hydrogen-bonded; counted from a metastable form of the clean slab; its class is unchecked against measurements", "r²SCAN+rVV10": -0.63, "rev-vdW-DF2": -0.57, "RPBE-D3": -0.48, "HSE06-D3": -0.58, "ωB97M-V": -0.58}, {"member": "H2O2", "note": "0.7 per nm²; hydrogen-bonded; counted from a metastable form of the clean slab; its class is unchecked against measurements", "r²SCAN+rVV10": -0.74, "rev-vdW-DF2": -0.62, "RPBE-D3": -0.54, "HSE06-D3": -0.6, "ωB97M-V": -0.68}, {"member": "O2", "note": "0.7 per nm²; no bond to the surface; counted from a metastable form of the clean slab; its class is unchecked against measurements", "r²SCAN+rVV10": -0.16, "rev-vdW-DF2": -0.11, "RPBE-D3": -0.1, "HSE06-D3": -0.11, "ωB97M-V": -0.15}, {"member": "O3", "note": "0.7 per nm²; no bond to the surface; counted from a metastable form of the clean slab; its class is unchecked against measurements; its own record has a doubt", "r²SCAN+rVV10": -0.39, "rev-vdW-DF2": -0.29, "RPBE-D3": -0.25, "HSE06-D3": -0.25}, {"member": "N2O", "note": "0.7 per nm²; no bond to the surface; counted from a metastable form of the clean slab; its class is unchecked against measurements", "r²SCAN+rVV10": -0.28, "rev-vdW-DF2": -0.22, "RPBE-D3": -0.23, "HSE06-D3": -0.26, "ωB97M-V": -0.31}, {"member": "CO2", "note": "0.7 per nm²; no bond to the surface; counted from a metastable form of the clean slab; its class is unchecked against measurements", "r²SCAN+rVV10": -0.31, "rev-vdW-DF2": -0.23, "RPBE-D3": -0.24, "HSE06-D3": -0.27, "ωB97M-V": -0.31}], "agreement": {"margin": 0.05, "all methods": {"on_each_member's_sign": {"agree": 6, "disagree": 0}, "on_each_pair's_order": {"agree": 11, "disagree": 0, "too_close_to_tell": 4}}, "rev-vdW-DF2 against r²SCAN+rVV10": {"on_each_member's_sign": {"agree": 6, "disagree": 0}, "on_each_pair's_order": {"agree": 13, "disagree": 0, "too_close_to_tell": 2}, "mean_difference": 0.0783, "mean_absolute_difference_as_percent_of_the_mean_size": 18.7, "mean_absolute_difference_in_changes_between_members_as_percent_of_their_mean_size": 12.2}, "RPBE-D3 against r²SCAN+rVV10": {"on_each_member's_sign": {"agree": 6, "disagree": 0}, "on_each_pair's_order": {"agree": 12, "disagree": 0, "too_close_to_tell": 3}, "mean_difference": 0.112, "mean_absolute_difference_as_percent_of_the_mean_size": 26.7, "mean_absolute_difference_in_changes_between_members_as_percent_of_their_mean_size": 27.0}, "HSE06-D3 against r²SCAN+rVV10": {"on_each_member's_sign": {"agree": 6, "disagree": 0}, "on_each_pair's_order": {"agree": 11, "disagree": 0, "too_close_to_tell": 4}, "mean_difference": 0.0733, "mean_absolute_difference_as_percent_of_the_mean_size": 17.5, "mean_absolute_difference_in_changes_between_members_as_percent_of_their_mean_size": 22.3}, "ωB97M-V against r²SCAN+rVV10": {"on_each_member's_sign": {"agree": 5, "disagree": 0}, "on_each_pair's_order": {"agree": 9, "disagree": 0, "too_close_to_tell": 1}, "mean_difference": 0.018, "mean_absolute_difference_as_percent_of_the_mean_size": 7.1, "mean_absolute_difference_in_changes_between_members_as_percent_of_their_mean_size": 15.2}}}]}